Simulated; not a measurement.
{"formula": "Sr5In2N4", "space_group": "Cmce", "property": "Bader charges", "method": {"name": "r²SCAN, with Bader's analysis of the density", "program": "our DFT code", "known_error": "In our tests on over 100 crystals, our DFT code's and VASP's mean charges of an element differed by 0.01 e in the median, and by about 0.3 e at most, in perchlorates, where our DFT code's match a calculation with all the electrons."}, "notes": ["Sites are numbered by element in the order of the structure's list, and are given only where an element's atoms differ by 0.05 e or more.", "A Bader charge is not an oxidation state: in a salt it's usually smaller, and in an alloy it also counts how the atoms share the space.", "Our own script averages the atoms' charges, and gives any maximum of the density on a bond between two like atoms of a non-metal or metalloid to those atoms.", "Electrons between the atoms, as in an electride, count as an atom's unless the density has a maximum there."], "structure": {"cell": {"a": 5.235, "b": 12.098, "c": 15.496}, "sites": [["Sr", "4a", 0, 0, 0], ["Sr", "8f", 0, 0.1193, 0.3259], ["Sr", "8f", 0, 0.2299, 0.5789], ["In", "8f", 0, 0.0942, 0.8059], ["N", "8f", 0, 0.083, 0.1561], ["N", "8f", 0, 0.1946, 0.9226]], "relaxed_in": "r²SCAN", "starting_structure": "a guess, made by putting other elements into another crystal's structure, and relaxing or resizing it with learned potentials"}, "values": {"mean_charges_e": {"Sr": 1.37, "In": 0.3, "N": -1.82}, "charges_of_unlike_sites_e": {"Sr1": 1.23, "Sr2": 1.4, "Sr3": 1.4}, "mean_basin_volumes_Å3": {"Sr": 20.9, "In": 27.7, "N": 20.2}, "electrons_outside_the_atoms_per_formula_unit": null}, "ground_state": {"method": "r²SCAN", "program": "our DFT code", "energy_above_hull_meV_per_atom": 0, "magnetic_order": "antiferromagnetic", "kind_of_order_is_decided_in_this_method": false}, "notes_on_the_results": {"notes": ["The density has maxima away from the nuclei, whose electrons belong to no atom.", "Some maxima of the density away from the nuclei are so faint that a small change of the density could remove them, so we give no value for the electrons outside the atoms. Summed over a formula unit's atoms, the charges equal the number of those electrons, so the mean charges share that doubt.", "The remaining notes are on the crystal's structure and ground state.", "The magnetic order is undecided, since the lowest states are too close to rank with confidence. Each spin is spread over several atoms or lies between them. The spin density's absolute value adds up to 0.58 μB per formula unit, and the moments within atomic spheres, without their signs, to 0.10. The state that counts as parallel spins has a net moment of 0.59 μB per formula unit. DFT often gives a metal weak moments that the real one lacks, so this one's may not be real.", "Another opposed order of its spins, which wasn't relaxed, may lie as low, and would have somewhat different moments and bands."]}, "run_times": {"this_property": ["Our DFT code, r²SCAN single point with Bader charges (44 atoms, 96 k-points, spin-polarised): 3.4 min on 16 vCPUs (Intel Xeon)."]}}